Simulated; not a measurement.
{"material": "I4/mmm Ba₂ZnN₂(110) on F-43m SiC(110)", "family": "junctions of semiconductors and insulators", "design": {"substrate": "SiC", "film": "Ba2ZnN2", "fit": 1}, "method": "One abrupt interface between two stoichiometric slabs in vacuum, at 0 K, with the film strained to the substrate. Indices are on the axes of each space group's standard setting. Each crystal was relaxed beforehand in r²SCAN+rVV10 in VASP. The learned potential PET-MAD ranked its faces and endings, and with D3 chose the arrangement, and but for magnetic metals and some other magnets set the film's thinning and inner displacements and each slab's far face, which DFT holds as they are. r²SCAN+rVV10 in our DFT code (PAW, 480 eV, dipole correction) relaxed up to 6 Å on each side of the interface, and the same atoms of each slab alone, for up to three pairs of endings. The values are those of the pair with the highest work of separation less the cost of its two cuts, which is the potential's less what the bare slabs gain in DFT. Band edges are those of the unstrained bulk crystals in HSE06, plus any spin–orbit shift from r²SCAN in VASP, lined up by the atoms' potentials in each slab's middle, and followed to the interface along any field there.", "check_against_measurements": {"summary": "The valence offsets were compared with published measurements on 103 pairs, whatever face was measured, and the conduction offsets on 40, many of them derived from measured gaps. They were 0.91 and 0.93 eV off (root mean square). Half of the valence offsets were within 0.38 eV, but 19 missed by over 1 eV, and the worst by 3.9 eV. Sorted afterwards, those with a face that is said to be made neutral by a partly filled plane, or with a warning of a field, did no better than predicting no change, and those with a gap of over 6 eV were about 1.2 eV off. The work and the dipole are unchecked. About a fifth of the library was added after this comparison: most of its magnets, ordered alloys and semimetals, every crystal of over 24 atoms, and those with Pr, Nd or a noble gas.", "properties": {"valence offset": {"bar": "missed, with a mean error in a change of 0.92 eV, against a bar of 0.35 and 1.76 for predicting no change", "least_change_taken_as_resolved": "0.95 eV"}, "conduction offset": {"bar": "missed, with a mean error in a change of 0.70 eV, against a bar of 0.35 and 1.42 for predicting no change", "least_change_taken_as_resolved": "0.95 eV"}}}, "known_limit": "Our DFT code often warns that a k-mesh, which is shifted off Γ, lacks the crystal's symmetry. For 107 bulk crystals with that warning, the HSE06 gaps were within 0.1 eV of VASP's. Its effect on the slabs is untested.", "warnings": ["Nothing tests how far the two crystals would react in time, or whether this interface could be grown. Other faces, endings or oxygen contents can give very different values."], "caution": "Some of these results are doubtful; see the notes after them.", "substrate": {"formula": "SiC", "space_group": "F-43m", "lattice_lengths_A": [4.35, 4.35, 4.35], "face": "(110)", "cells_in_the_ending": 1, "outer_planes_before_relaxing": "SiC, SiC at 1.5 Å", "on_the_relaxed_bare_face": "each element's outermost atom lies at a depth of 0.0 Å for C and 0.2 Å for Si", "hse06_gap_eV": 2.22, "r2scan_rvv10_gap_without_spin_orbit_coupling_eV": 1.68, "spin_orbit_coupling_included": false, "bare_ionisation_energy_eV": 6.72, "bare_electron_affinity_eV": 4.49}, "film": {"formula": "Ba2ZnN2", "space_group": "I4/mmm", "lattice_lengths_A": [4.146, 4.146, 12.914], "face": "(110)", "cells_in_the_ending": 1, "outer_planes_before_relaxing": "Ba₂ZnN₂, Ba₂ZnN₂ at 2.9 Å", "on_the_relaxed_bare_face": "each element's outermost atom lies at a depth of 0.0 Å for Ba, 0.0 Å for Zn and 0.1 Å for N", "note": "The lattice lengths are the unstrained crystal's, and the bare levels the strained film's.", "hse06_gap_eV": 1.18, "r2scan_rvv10_gap_without_spin_orbit_coupling_eV": 0.67, "spin_orbit_coupling_included": true, "bare_ionisation_energy_eV": 3.45, "bare_electron_affinity_eV": 2.27}, "fit": "2 cells of Ba₂ZnN₂(110) on 6 of SiC(110), with [1-10] along [1-10], in 80.3 Å² and 224 atoms; the film is strained by +4.9% and +1.1% in the plane and −1.4% along its normal", "values": {"valence_offset_eV": 0.59, "conduction_offset_eV": -0.45, "work_of_separation_J_per_m2": 1.81, "shortest_distance_across_A": 1.74, "interface_dipole_eV": -2.68, "alignment": "straddling (type I), with the lower conduction edge in Ba₂ZnN₂ and the higher valence edge in Ba₂ZnN₂"}, "standard_errors": {}, "definitions": {"valence_offset_eV": "The film's valence edge less the substrate's.", "conduction_offset_eV": "The film's conduction edge less the substrate's.", "work_of_separation_J_per_m2": "The energy to part the interface into two relaxed slabs, with the film still strained.", "shortest_distance_across_A": "The shortest distance between an atom of the substrate and one of the film.", "interface_dipole_eV": "How far joining raises the film's levels against the substrate's, from where a common vacuum level puts them."}, "search": ["the learned potential PET-MAD, with D3's dispersion, relaxed 32 placings, and has a work of separation of 1.84 J/m² for this one", "SiC ends, before relaxing and in one cell of its face, in SiC, SiC at 1.5 Å", "Ba₂ZnN₂ ends, before relaxing and in one cell of its face, in Ba₂ZnN₂, Ba₂ZnN₂ at 2.9 Å"], "other_endings": [], "bonding": "shortest distance across 1.74 Å (N–Si, the film's atom first); contacts within 1.17 times their covalent radii and 0.7 Å of both atoms' shortest: N–Si 3.7 per nm² at 1.74–1.77 Å, Zn–C 2.5 per nm² at 2.11–2.12 Å, Zn–Si 1.2 per nm² at 2.35 Å, Ba–C 6.2 per nm² at 2.75–3.28 Å, Ba–Si 3.7 per nm² at 2.96–3.10 Å", "structure": {"cell_A": [[6.152, 0.0, 0.0], [0.0, 13.051, 0.0], [0.0, 0.0, 53.76]], "symbols": "Si C Si C Si C Si C Si C Si C Si C Si C Si C Si C Si C Si C Si C Si C Si C Si C Si C Si C Si C Si C Si C Si C Si C Si C Si C Si C Si C Si C Si C Si C Si C Si C Si C Si C Si C Si C Si C Si C Si C Si C Si C Si C Si C Si C Si C Si C Si C Si C Si C Si C Si C Si C Si C Si C Si C Si C Si C Si C Si C Si C Si C Si C Si C Si C Si C Si C Si C Si C Si C Si C Si C Si C Ba Ba Zn N N Ba Ba Zn N N Ba Ba Zn N N Ba Ba Zn N N Ba Ba Zn N N Ba Ba Zn N N Ba Ba Zn N N Ba Ba Zn N N Ba Ba Zn N N Ba Ba Zn N N Ba Ba Zn N N Ba Ba Zn N N Ba Ba Zn N N Ba Ba Zn N N Ba Ba Zn N N Ba Ba Zn N N", "substrate_atoms": 144, "positions_from_the_learned_potential_A": [[1.53, 1.95, 7.47], [6.15, 1.13, 7.23], [6.15, 0.0, 8.7], [1.54, 3.29, 8.74], [1.54, 2.17, 10.31], [6.15, 1.08, 10.28], [6.15, 0.0, 11.82], [1.54, 3.27, 11.83], [1.54, 2.18, 13.36], [0.0, 1.09, 13.36], [0.0, 0.0, 14.9], [1.54, 3.26, 14.9], [1.54, 2.18, 16.44], [0.0, 1.09, 16.44], [0.0, 0.0, 17.98], [1.54, 3.26, 17.98], [1.54, 2.18, 19.52], [6.15, 1.1, 19.49], [0.0, 13.05, 20.99], [1.54, 3.25, 21.07], [1.54, 2.16, 22.64], [0.01, 1.1, 22.54], [0.01, 12.76, 23.7], [1.53, 3.28, 24.18], [1.53, 6.3, 7.47], [6.15, 5.48, 7.23], [6.15, 4.35, 8.7], [1.54, 7.64, 8.74], [1.54, 6.52, 10.31], [6.15, 5.43, 10.28], [6.15, 4.35, 11.82], [1.54, 7.62, 11.83], [1.54, 6.53, 13.36], [0.0, 5.44, 13.36], [0.0, 4.35, 14.9], [1.54, 7.61, 14.9], [1.54, 6.53, 16.44], [0.0, 5.44, 16.44], [0.0, 4.35, 17.98], [1.54, 7.61, 17.98], [1.53, 6.52, 19.51], [0.0, 5.43, 19.53], [6.15, 4.34, 21.09], [1.54, 7.61, 21.04], [1.5, 6.52, 22.6], [0.0, 5.44, 22.64], [6.15, 4.42, 24.27], [1.49, 7.66, 24.08], [1.53, 10.65, 7.47], [6.15, 9.83, 7.23], [6.15, 8.7, 8.7], [1.54, 11.99, 8.74], [1.54, 10.87, 10.31], [6.15, 9.79, 10.28], [6.15, 8.7, 11.82], [1.54, 11.97, 11.83], [1.54, 10.88, 13.36], [0.0, 9.79, 13.36], [0.0, 8.7, 14.9], [1.54, 11.96, 14.9], [1.54, 10.88, 16.44], [0.0, 9.79, 16.44], [0.0, 8.7, 17.98], [1.54, 11.96, 17.98], [1.54, 10.88, 19.5], [6.15, 9.79, 19.52], [6.15, 8.7, 21.06], [1.54, 11.97, 21.03], [1.54, 10.87, 22.57], [6.15, 9.82, 22.6], [6.15, 8.8, 24.19], [1.56, 11.94, 24.06], [4.61, 1.95, 7.47], [3.07, 1.13, 7.23], [3.08, 0.0, 8.7], [4.61, 3.29, 8.74], [4.61, 2.17, 10.31], [3.07, 1.08, 10.28], [3.08, 0.0, 11.82], [4.61, 3.27, 11.83], [4.61, 2.18, 13.36], [3.08, 1.09, 13.36], [3.08, 0.0, 14.9], [4.61, 3.26, 14.9], [4.61, 2.18, 16.44], [3.08, 1.09, 16.44], [3.08, 0.0, 17.98], [4.61, 3.26, 17.98], [4.61, 2.18, 19.51], [3.08, 1.09, 19.53], [3.08, 0.02, 21.1], [4.61, 3.25, 21.05], [4.62, 2.17, 22.63], [3.08, 1.09, 22.69], [3.07, 12.98, 24.32], [4.68, 3.31, 24.05], [4.61, 6.3, 7.47], [3.07, 5.48, 7.23], [3.08, 4.35, 8.7], [4.61, 7.64, 8.74], [4.61, 6.52, 10.31], [3.07, 5.43, 10.28], [3.08, 4.35, 11.82], [4.61, 7.62, 11.83], [4.61, 6.53, 13.36], [3.08, 5.44, 13.36], [3.08, 4.35, 14.9], [4.61, 7.61, 14.9], [4.61, 6.53, 16.44], [3.08, 5.44, 16.44], [3.08, 4.35, 17.98], [4.61, 7.61, 17.98], [4.62, 6.52, 19.51], [3.07, 5.44, 19.5], [3.08, 4.34, 21.02], [4.62, 7.6, 21.04], [4.63, 6.51, 22.6], [3.06, 5.47, 22.59], [3.11, 4.05, 23.78], [4.62, 7.66, 24.08], [4.61, 10.65, 7.47], [3.07, 9.83, 7.23], [3.08, 8.7, 8.7], [4.61, 11.99, 8.74], [4.61, 10.87, 10.31], [3.07, 9.79, 10.28], [3.08, 8.7, 11.82], [4.61, 11.97, 11.83], [4.61, 10.88, 13.36], [3.08, 9.79, 13.36], [3.08, 8.7, 14.9], [4.61, 11.96, 14.9], [4.61, 10.88, 16.44], [3.08, 9.79, 16.44], [3.08, 8.7, 17.98], [4.61, 11.96, 17.98], [4.62, 10.88, 19.51], [3.08, 9.8, 19.49], [3.08, 8.69, 20.99], [4.61, 11.97, 21.05], [4.62, 10.88, 22.61], [3.08, 9.81, 22.54], [3.04, 8.37, 23.67], [4.63, 11.95, 24.14], [5.95, 10.15, 46.53], [2.87, 12.38, 46.53], [5.93, 1.47, 46.53], [5.92, 12.7, 46.4], [2.85, 9.83, 46.4], [2.87, 10.04, 43.67], [5.94, 12.5, 43.67], [2.86, 1.48, 43.75], [2.86, 12.7, 43.76], [5.93, 9.84, 43.76], [5.94, 10.08, 40.79], [2.87, 12.46, 40.79], [5.94, 1.48, 40.79], [5.94, 12.71, 40.79], [2.87, 9.83, 40.79], [2.87, 10.08, 37.9], [5.94, 12.46, 37.9], [2.87, 1.48, 37.9], [2.87, 12.71, 37.9], [5.94, 9.83, 37.9], [5.94, 10.08, 35.01], [2.87, 12.46, 35.01], [5.94, 1.48, 35.01], [5.94, 12.71, 35.01], [2.87, 9.83, 35.01], [2.87, 10.08, 32.12], [5.94, 12.46, 32.12], [2.87, 1.48, 32.12], [2.87, 12.71, 32.12], [5.94, 9.83, 32.12], [6.01, 9.94, 29.36], [3.01, 12.68, 29.11], [5.99, 1.32, 29.42], [5.97, 12.55, 29.2], [2.91, 10.1, 28.83], [3.33, 10.07, 26.09], [0.33, 11.82, 26.54], [2.37, 2.28, 25.86], [2.97, 0.44, 25.96], [6.06, 9.21, 25.91], [2.87, 3.63, 46.53], [5.94, 5.86, 46.53], [2.85, 8.0, 46.53], [2.85, 6.17, 46.4], [5.92, 3.3, 46.4], [5.94, 3.52, 43.67], [2.86, 5.97, 43.67], [5.94, 8.01, 43.75], [5.93, 6.17, 43.76], [2.85, 3.31, 43.76], [2.87, 3.55, 40.79], [5.94, 5.93, 40.79], [2.87, 8.01, 40.79], [2.87, 6.18, 40.79], [5.94, 3.3, 40.79], [5.94, 3.55, 37.9], [2.87, 5.93, 37.9], [5.94, 8.01, 37.9], [5.94, 6.18, 37.9], [2.87, 3.3, 37.9], [2.87, 3.55, 35.01], [5.94, 5.93, 35.01], [2.87, 8.01, 35.01], [2.87, 6.18, 35.01], [5.94, 3.3, 35.01], [5.94, 3.55, 32.12], [2.87, 5.93, 32.12], [5.94, 8.01, 32.12], [5.94, 6.18, 32.12], [2.87, 3.3, 32.12], [2.52, 3.71, 29.42], [5.65, 5.68, 28.97], [2.92, 8.25, 28.98], [3.01, 6.45, 29.08], [5.9, 3.14, 29.44], [5.31, 2.58, 26.67], [2.7, 5.85, 26.34], [5.84, 7.08, 25.74], [6.1, 5.21, 25.84], [3.08, 3.52, 27.1]], "relaxed_positions_A": [[1.53, 1.95, 7.47], [6.15, 1.13, 7.23], [6.15, 0.0, 8.7], [1.54, 3.29, 8.74], [1.54, 2.17, 10.31], [6.15, 1.08, 10.28], [6.15, 0.0, 11.82], [1.54, 3.27, 11.83], [1.54, 2.18, 13.36], [0.0, 1.09, 13.36], [0.0, 0.0, 14.9], [1.54, 3.26, 14.9], [1.54, 2.18, 16.44], [0.0, 1.09, 16.44], [0.0, 0.0, 17.98], [1.54, 3.26, 17.98], [1.54, 2.18, 19.52], [6.15, 1.1, 19.5], [0.0, 13.05, 21.0], [1.54, 3.26, 21.08], [1.55, 2.17, 22.65], [0.0, 1.12, 22.57], [0.01, 12.79, 23.74], [1.53, 3.28, 24.19], [1.53, 6.3, 7.47], [6.15, 5.48, 7.23], [6.15, 4.35, 8.7], [1.54, 7.64, 8.74], [1.54, 6.52, 10.31], [6.15, 5.43, 10.28], [6.15, 4.35, 11.82], [1.54, 7.62, 11.83], [1.54, 6.53, 13.36], [0.0, 5.44, 13.36], [0.0, 4.35, 14.9], [1.54, 7.61, 14.9], [1.54, 6.53, 16.44], [0.0, 5.44, 16.44], [0.0, 4.35, 17.98], [1.54, 7.61, 17.98], [1.53, 6.53, 19.52], [0.0, 5.43, 19.53], [6.15, 4.35, 21.1], [1.53, 7.61, 21.05], [1.5, 6.54, 22.62], [0.0, 5.45, 22.66], [6.14, 4.4, 24.3], [1.49, 7.65, 24.13], [1.53, 10.65, 7.47], [6.15, 9.83, 7.23], [6.15, 8.7, 8.7], [1.54, 11.99, 8.74], [1.54, 10.87, 10.31], [6.15, 9.79, 10.28], [6.15, 8.7, 11.82], [1.54, 11.97, 11.83], [1.54, 10.88, 13.36], [0.0, 9.79, 13.36], [0.0, 8.7, 14.9], [1.54, 11.96, 14.9], [1.54, 10.88, 16.44], [0.0, 9.79, 16.44], [0.0, 8.7, 17.98], [1.54, 11.96, 17.98], [1.54, 10.88, 19.51], [6.15, 9.79, 19.52], [6.15, 8.7, 21.07], [1.54, 11.97, 21.04], [1.53, 10.88, 22.59], [6.15, 9.82, 22.6], [6.15, 8.81, 24.19], [1.54, 11.93, 24.09], [4.61, 1.95, 7.47], [3.07, 1.13, 7.23], [3.08, 0.0, 8.7], [4.61, 3.29, 8.74], [4.61, 2.17, 10.31], [3.07, 1.08, 10.28], [3.08, 0.0, 11.82], [4.61, 3.27, 11.83], [4.61, 2.18, 13.36], [3.08, 1.09, 13.36], [3.08, 0.0, 14.9], [4.61, 3.26, 14.9], [4.61, 2.18, 16.44], [3.08, 1.09, 16.44], [3.08, 0.0, 17.98], [4.61, 3.26, 17.98], [4.61, 2.18, 19.52], [3.08, 1.09, 19.53], [3.07, 0.02, 21.11], [4.61, 3.25, 21.06], [4.61, 2.17, 22.64], [3.08, 1.08, 22.7], [3.07, 12.97, 24.32], [4.65, 3.31, 24.09], [4.61, 6.3, 7.47], [3.07, 5.48, 7.23], [3.08, 4.35, 8.7], [4.61, 7.64, 8.74], [4.61, 6.52, 10.31], [3.07, 5.43, 10.28], [3.08, 4.35, 11.82], [4.61, 7.62, 11.83], [4.61, 6.53, 13.36], [3.08, 5.44, 13.36], [3.08, 4.35, 14.9], [4.61, 7.61, 14.9], [4.61, 6.53, 16.44], [3.08, 5.44, 16.44], [3.08, 4.35, 17.98], [4.61, 7.61, 17.98], [4.62, 6.52, 19.51], [3.08, 5.44, 19.51], [3.08, 4.34, 21.02], [4.62, 7.6, 21.05], [4.64, 6.52, 22.61], [3.06, 5.47, 22.59], [3.1, 4.08, 23.78], [4.61, 7.66, 24.11], [4.61, 10.65, 7.47], [3.07, 9.83, 7.23], [3.08, 8.7, 8.7], [4.61, 11.99, 8.74], [4.61, 10.87, 10.31], [3.07, 9.79, 10.28], [3.08, 8.7, 11.82], [4.61, 11.97, 11.83], [4.61, 10.88, 13.36], [3.08, 9.79, 13.36], [3.08, 8.7, 14.9], [4.61, 11.96, 14.9], [4.61, 10.88, 16.44], [3.08, 9.79, 16.44], [3.08, 8.7, 17.98], [4.61, 11.96, 17.98], [4.61, 10.89, 19.52], [3.08, 9.8, 19.5], [3.08, 8.69, 21.0], [4.61, 11.97, 21.06], [4.63, 10.89, 22.62], [3.08, 9.81, 22.57], [3.04, 8.39, 23.72], [4.64, 11.95, 24.17], [5.98, 10.04, 46.53], [2.9, 12.27, 46.53], [5.96, 1.36, 46.53], [5.96, 12.58, 46.4], [2.88, 9.72, 46.4], [2.9, 9.93, 43.67], [5.97, 12.38, 43.67], [2.89, 1.37, 43.76], [2.89, 12.58, 43.77], [5.96, 9.72, 43.77], [5.97, 9.96, 40.8], [2.9, 12.35, 40.8], [5.98, 1.37, 40.8], [5.98, 12.59, 40.8], [2.9, 9.72, 40.8], [2.9, 9.96, 37.91], [5.97, 12.35, 37.91], [2.9, 1.37, 37.91], [2.9, 12.59, 37.9], [5.98, 9.72, 37.91], [5.97, 9.96, 35.02], [2.9, 12.35, 35.01], [5.98, 1.37, 35.01], [5.98, 12.59, 35.01], [2.9, 9.72, 35.02], [2.9, 9.96, 32.12], [5.97, 12.35, 32.12], [2.9, 1.37, 32.12], [2.9, 12.59, 32.12], [5.98, 9.72, 32.13], [6.02, 9.81, 29.33], [3.02, 12.62, 29.11], [6.01, 1.19, 29.44], [5.96, 12.43, 29.25], [2.97, 10.02, 28.9], [3.32, 10.08, 26.13], [0.29, 11.77, 26.54], [2.36, 2.26, 25.85], [3.0, 0.39, 25.99], [6.05, 9.22, 25.91], [2.9, 3.51, 46.53], [5.98, 5.75, 46.53], [2.88, 7.89, 46.53], [2.88, 6.06, 46.4], [5.95, 3.19, 46.4], [5.97, 3.4, 43.67], [2.9, 5.86, 43.67], [5.97, 7.89, 43.76], [5.96, 6.06, 43.77], [2.89, 3.2, 43.77], [2.9, 3.44, 40.8], [5.97, 5.82, 40.8], [2.9, 7.89, 40.8], [2.9, 6.07, 40.8], [5.98, 3.19, 40.8], [5.97, 3.44, 37.91], [2.9, 5.82, 37.91], [5.98, 7.89, 37.91], [5.98, 6.07, 37.9], [2.9, 3.19, 37.91], [2.9, 3.44, 35.02], [5.97, 5.82, 35.01], [2.9, 7.89, 35.01], [2.9, 6.07, 35.01], [5.98, 3.19, 35.02], [5.97, 3.44, 32.12], [2.9, 5.82, 32.12], [5.98, 7.89, 32.12], [5.98, 6.07, 32.12], [2.9, 3.19, 32.13], [2.49, 3.63, 29.43], [5.61, 5.49, 28.78], [2.96, 8.17, 29.01], [3.02, 6.37, 29.09], [5.96, 3.0, 29.45], [5.31, 2.37, 26.63], [2.72, 5.76, 26.35], [5.86, 7.03, 25.7], [6.12, 5.15, 25.91], [3.17, 3.4, 27.17]], "largest_force_eV_per_A": 0.07}, "notes_on_the_results": {"warnings": ["In the slab of Ba₂ZnN₂, the elements' potentials have shifted from the bulk's by amounts that differ by 0.32 eV, and their mean places its edges.", "The joined cell has rearranged, moving an atom of Ba in Ba₂ZnN₂ by 1.3 Å, and another search could end elsewhere."]}, "run_times": ["structure search with the learned potential PET-MAD and D3 (224 atoms): 954 s on 16 vCPUs (AMD EPYC).", "r²SCAN+rVV10 potentials and edges of a bulk crystal in our DFT code, 2 runs (2 to 5 atoms): 5 to 6 s each on 16 vCPUs (AMD EPYC, Intel Xeon).", "HSE06 band edges of a bulk crystal in our DFT code, 2 runs (2 to 5 atoms): 8 to 9 s each on 16 vCPUs (Intel Xeon).", "r²SCAN+rVV10 relaxation of a slab in our DFT code, 3 runs (80 to 224 atoms): 137 to 852 s each on 16 vCPUs (AMD EPYC, Intel Xeon).", "r²SCAN+rVV10 single point of a slab in our DFT code, 3 runs (80 to 224 atoms): 36 to 174 s each on 16 vCPUs (AMD EPYC)."]}